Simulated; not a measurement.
{"material": "amorphous Mg₄₆Si₂₉Al₁₄Ta₁₁ oxide", "family": "silicate, aluminate and oxynitride glasses", "design": {"Al": 14, "Mg": 46, "Sr": 0, "La": 0, "Y": 0, "Sc": 0, "Ta": 11, "Ti": 0, "nitrogen": 0}, "nominal_atomic_percent": {"Mg": 18.22, "Si": 11.48, "Al": 5.54, "Ta": 4.36, "O": 60.4}, "method": "One small cell of this glass, which a learned potential quenched from the melt. r²SCAN in the DFT code relaxed the atoms without spin, in a cell whose volume the potential had set, and HSE06 was run on the result. A gap lies between a cell's highest filled and lowest empty levels at Γ, so tail and defect states count. The formation energy is from the elements' crystals and O₂ and N₂ molecules, with no correction. The quench is many orders of magnitude faster than any real melt's, and the glass has no hydrogen or pores, so a deposited film may be denser or lighter. This composition may crystallise or unmix when it is really melted.", "check_against_measurements": "None of these values has been checked against measurements.", "atoms_in_the_cell": {"Al": 5, "Mg": 14, "O": 47, "Si": 9, "Ta": 3}, "shows_crystalline_order": false, "formation_energy_ev_per_atom": -2.96, "r2scan_gap_ev": 4.404, "hse06_gap_ev": 5.513, "relaxation": {"converged": true, "steps": 12, "energy_change_ev": -0.191, "largest_force_left_ev_per_angstrom": 0.044}, "structure_from_the_learned_potential": {"cubic_cell_side_angstrom": 9.9, "positions_angstrom": {"Al": [[5.306, 5.808, 0.406], [7.272, 8.169, 0.709], [1.892, 4.482, 5.669], [1.041, 9.803, 6.986], [7.463, 5.932, 8.484]], "Mg": [[3.879, 7.754, 1.839], [8.671, 5.258, 5.382], [2.204, 7.713, 9.077], [8.981, 7.915, 7.606], [6.294, 2.697, 7.713], [6.642, 7.177, 3.376], [0.059, 4.852, 8.136], [4.409, 1.99, 2.959], [9.515, 2.342, 6.085], [4.29, 5.321, 7.463], [4.335, 2.502, 5.739], [0.519, 2.877, 1.026], [3.886, 6.954, 4.845], [7.731, 2.454, 3.234]], "O": [[9.011, 9.553, 6.486], [1.432, 5.921, 9.079], [0.224, 4.222, 6.243], [8.564, 3.157, 1.571], [7.402, 4.01, 4.446], [2.737, 0.853, 2.735], [1.655, 4.333, 3.964], [4.561, 1.753, 7.603], [8.144, 7.588, 2.08], [5.796, 5.62, 8.631], [0.881, 8.349, 7.882], [1.918, 4.355, 1.467], [4.086, 7.858, 8.495], [5.127, 0.261, 9.79], [6.532, 9.616, 7.509], [6.863, 9.617, 4.926], [2.956, 5.785, 6.119], [4.642, 1.016, 4.613], [5.757, 7.33, 1.201], [0.442, 6.192, 2.487], [2.784, 1.643, 0.182], [7.871, 7.461, 9.174], [0.675, 0.945, 1.538], [0.277, 8.711, 3.297], [3.576, 5.912, 0.518], [2.519, 8.867, 0.852], [2.732, 0.24, 7.802], [7.616, 1.879, 6.48], [7.548, 9.865, 0.71], [4.531, 8.691, 6.015], [8.224, 4.477, 9.194], [2.617, 3.038, 6.365], [2.966, 6.507, 3.101], [6.309, 4.586, 1.182], [8.501, 6.066, 7.124], [6.794, 2.382, 9.623], [4.751, 3.559, 4.032], [6.114, 1.657, 2.112], [9.452, 1.739, 4.109], [1.173, 3.472, 9.163], [3.469, 3.998, 8.789], [5.659, 6.03, 4.609], [4.968, 8.421, 3.507], [8.54, 6.85, 4.366], [0.732, 1.584, 7.528], [5.559, 4.041, 6.398], [1.584, 0.168, 5.299]], "Si": [[5.859, 4.439, 4.805], [2.237, 0.51, 1.165], [6.36, 1.02, 0.634], [9.362, 7.321, 3.082], [1.838, 5.394, 2.789], [7.524, 0.257, 6.342], [2.402, 4.826, 9.798], [5.215, 9.446, 4.739], [7.472, 3.698, 0.53]], "Ta": [[2.486, 2.236, 8.167], [0.904, 0.53, 3.626], [4.605, 9.523, 7.961]]}}, "structure_relaxed_by_dft": {"cubic_cell_side_angstrom": 9.9, "positions_angstrom": {"Al": [[5.232, 5.852, 0.312], [7.253, 8.095, 0.773], [1.857, 4.467, 5.645], [1.055, 9.794, 7.039], [7.416, 5.938, 8.431]], "Mg": [[3.902, 7.751, 1.874], [8.713, 5.249, 5.389], [2.183, 7.674, 9.213], [9.039, 7.902, 7.751], [6.35, 2.627, 7.665], [6.845, 7.454, 3.887], [0.013, 4.831, 8.128], [4.471, 2.047, 2.938], [9.497, 2.29, 6.082], [4.285, 5.211, 7.385], [4.35, 2.507, 5.736], [0.505, 2.878, 0.988], [3.891, 6.913, 4.815], [7.778, 2.521, 3.168]], "O": [[9.032, 9.471, 6.509], [1.339, 5.912, 9.082], [0.201, 4.172, 6.26], [8.552, 3.244, 1.498], [7.432, 4.033, 4.417], [2.762, 0.927, 2.759], [1.495, 4.408, 3.95], [4.573, 1.778, 7.594], [8.033, 7.63, 2.263], [5.726, 5.754, 8.528], [0.916, 8.387, 7.997], [1.918, 4.338, 1.451], [4.005, 7.936, 8.524], [5.113, 0.27, 9.815], [6.548, 9.536, 7.549], [6.842, 9.353, 4.979], [2.959, 5.744, 6.073], [4.796, 1.063, 4.587], [5.675, 7.367, 1.074], [0.459, 6.266, 2.341], [2.782, 1.654, 0.167], [7.964, 7.333, 9.304], [0.689, 0.984, 1.541], [0.323, 8.737, 3.24], [3.492, 5.96, 0.449], [2.534, 8.892, 0.934], [2.736, 0.283, 7.767], [7.592, 1.75, 6.385], [7.55, 9.802, 0.706], [4.445, 8.766, 6.047], [8.123, 4.395, 9.03], [2.61, 3.028, 6.338], [2.971, 6.464, 3.095], [6.232, 4.568, 1.017], [8.495, 6.109, 7.11], [6.826, 2.302, 9.578], [4.755, 3.634, 4.02], [6.168, 1.671, 2.087], [9.456, 1.735, 4.074], [1.173, 3.481, 9.142], [3.447, 4.015, 8.769], [5.744, 6.073, 4.741], [4.922, 8.4, 3.56], [8.771, 6.879, 4.453], [0.718, 1.582, 7.545], [5.618, 3.992, 6.381], [1.545, 0.188, 5.309]], "Si": [[5.901, 4.464, 4.804], [2.247, 0.546, 1.188], [6.385, 0.976, 0.626], [9.4, 7.337, 3.06], [1.806, 5.409, 2.74], [7.536, 0.124, 6.359], [2.344, 4.822, 9.756], [5.165, 9.442, 4.768], [7.427, 3.679, 0.432]], "Ta": [[2.505, 2.237, 8.154], [0.921, 0.538, 3.626], [4.602, 9.539, 7.989]]}}, "run_times": ["a learned potential's quench at 7 K/ps in LAMMPS, 4 melts to a run, 4 runs (401 to 402 atoms): 3,930 to 5,103 s each on 4 vCPUs (AMD EPYC).", "a learned potential's quench of 6 small cells in LAMMPS (81 atoms): 215 s on 4 vCPUs (AMD EPYC).", "r²SCAN relaxation, 6 runs (78 to 81 atoms): 39 to 96 s each on 16 vCPUs (AMD EPYC, Intel Xeon).", "r²SCAN single point, 6 runs (78 to 81 atoms): 6 to 15 s each on 16 vCPUs (AMD EPYC, Intel Xeon).", "HSE06 single point, 6 runs (78 to 81 atoms): 14 to 26 s each on 16 vCPUs (AMD EPYC, Intel Xeon)."]}